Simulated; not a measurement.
{"material": "amorphous Si₉₄Sr₆ oxide", "family": "silicate, aluminate and oxynitride glasses", "design": {"Al": 0, "Mg": 0, "Sr": 6, "La": 0, "Y": 0, "Sc": 0, "Ta": 0, "Ti": 0, "nitrogen": 0}, "nominal_atomic_percent": {"Si": 31.97, "Sr": 2.04, "O": 65.99}, "method": "One small cell of this glass, which a learned potential quenched from the melt. r²SCAN in the DFT code relaxed the atoms without spin, in a cell whose volume the potential had set, and HSE06 was run on the result. A gap lies between a cell's highest filled and lowest empty levels at Γ, so tail and defect states count. The formation energy is from the elements' crystals and O₂ and N₂ molecules, with no correction. The quench is many orders of magnitude faster than any real melt's, and the glass has no hydrogen or pores, so a deposited film may be denser or lighter. This composition may crystallise or unmix when it is really melted.", "check_against_measurements": "None of these values has been checked against measurements.", "atoms_in_the_cell": {"O": 52, "Si": 25, "Sr": 2}, "shows_crystalline_order": false, "formation_energy_ev_per_atom": -2.948, "r2scan_gap_ev": 4.62, "hse06_gap_ev": 5.693, "relaxation": {"converged": true, "steps": 10, "energy_change_ev": -0.136, "largest_force_left_ev_per_angstrom": 0.044}, "structure_from_the_learned_potential": {"cubic_cell_side_angstrom": 10.618, "positions_angstrom": {"O": [[3.891, 0.675, 1.328], [3.649, 7.855, 8.142], [5.558, 9.161, 0.932], [9.786, 8.311, 8.304], [10.559, 6.923, 6.214], [1.99, 0.479, 5.223], [10.267, 2.161, 9.615], [5.83, 8.31, 5.118], [8.223, 8.22, 6.333], [0.344, 6.76, 0.772], [3.124, 3.182, 6.689], [6.222, 3.364, 3.128], [4.849, 2.001, 9.949], [10.453, 9.564, 5.966], [9.409, 2.26, 7.129], [5.56, 2.91, 7.621], [10.078, 9.222, 0.073], [4.797, 4.722, 1.158], [0.047, 4.32, 6.244], [4.443, 5.452, 7.178], [10.223, 2.407, 4.481], [1.85, 5.861, 7.659], [1.707, 8.7, 4.313], [2.101, 2.003, 10.45], [2.137, 9.859, 7.547], [1.784, 8.316, 9.82], [3.493, 10.36, 9.607], [5.993, 0.321, 2.787], [1.161, 5.067, 2.718], [5.516, 3.947, 5.43], [0.153, 1.909, 1.754], [7.85, 9.794, 4.287], [9.003, 0.126, 8.696], [2.922, 6.964, 2.835], [2.02, 5.731, 5.059], [0.024, 10.609, 3.532], [6.809, 1.552, 4.918], [3.852, 9.377, 3.004], [3.859, 4.696, 3.459], [0.312, 4.14, 0.496], [7.732, 7.62, 1.46], [9.154, 5.494, 2.185], [1.535, 8.93, 1.685], [6.117, 4.356, 9.666], [3.682, 5.641, 9.63], [8.457, 1.29, 2.865], [6.432, 5.82, 2.8], [8.133, 3.767, 5.231], [8.18, 7.233, 4.006], [7.574, 8.847, 9.826], [5.877, 6.842, 10.403], [7.543, 2.229, 9.182]], "Si": [[6.691, 3.163, 4.694], [6.675, 8.125, 0.352], [7.277, 0.544, 3.711], [5.306, 4.65, 2.686], [0.969, 5.689, 6.289], [2.48, 8.496, 2.893], [3.376, 6.212, 8.132], [9.083, 9.277, 9.394], [9.783, 8.26, 6.682], [2.489, 5.554, 3.524], [4.853, 10.174, 1.98], [10.054, 1.435, 3.148], [9.567, 3.211, 5.752], [0.061, 5.365, 1.551], [3.545, 1.148, 10.448], [0.87, 10.057, 4.8], [5.118, 5.417, 10.37], [4.549, 3.856, 6.724], [7.397, 8.353, 4.939], [8.993, 1.733, 8.662], [6.014, 2.828, 9.144], [0.574, 2.543, 0.314], [0.744, 8.287, 0.424], [7.9, 6.492, 2.616], [2.738, 9.118, 8.803]], "Sr": [[1.554, 1.61, 7.247], [3.848, 9.359, 5.725]]}}, "structure_relaxed_by_dft": {"cubic_cell_side_angstrom": 10.618, "positions_angstrom": {"O": [[3.996, 0.745, 1.386], [3.634, 7.862, 8.175], [5.618, 9.202, 0.913], [9.808, 8.335, 8.285], [10.57, 6.864, 6.235], [1.999, 0.4, 5.125], [10.18, 2.15, 9.72], [5.864, 8.296, 5.061], [8.224, 8.142, 6.345], [0.369, 6.762, 0.802], [3.147, 3.28, 6.494], [6.246, 3.417, 3.145], [4.746, 1.994, 9.878], [10.503, 9.48, 5.94], [9.379, 2.298, 7.189], [5.49, 2.909, 7.595], [10.014, 9.186, 0.069], [4.805, 4.719, 1.186], [0.112, 4.267, 6.219], [4.466, 5.479, 7.241], [10.232, 2.28, 4.588], [1.874, 5.832, 7.661], [1.676, 8.644, 4.205], [2.06, 1.967, 10.551], [2.29, 9.958, 7.528], [1.663, 8.305, 9.691], [3.4, 10.3, 9.768], [5.99, 0.216, 2.928], [1.163, 5.029, 2.743], [5.605, 4.083, 5.449], [0.111, 1.93, 1.827], [7.898, 9.871, 4.464], [8.979, 0.133, 8.706], [2.885, 6.936, 2.734], [2.044, 5.774, 5.05], [10.59, 10.541, 3.504], [6.785, 1.62, 4.959], [3.848, 9.323, 2.932], [3.894, 4.745, 3.498], [0.312, 4.139, 0.518], [7.767, 7.624, 1.407], [9.168, 5.511, 2.195], [1.575, 8.967, 1.565], [6.059, 4.34, 9.657], [3.649, 5.646, 9.675], [8.425, 1.305, 2.922], [6.443, 5.886, 2.8], [8.191, 3.793, 5.203], [8.236, 7.323, 3.953], [7.55, 8.812, 9.75], [5.852, 6.84, 10.423], [7.47, 2.21, 9.178]], "Si": [[6.721, 3.227, 4.705], [6.686, 8.121, 0.321], [7.278, 0.561, 3.814], [5.333, 4.702, 2.707], [1.007, 5.654, 6.29], [2.468, 8.477, 2.801], [3.377, 6.221, 8.173], [9.059, 9.269, 9.363], [9.792, 8.209, 6.668], [2.496, 5.564, 3.513], [4.891, 10.162, 1.997], [10.022, 1.392, 3.195], [9.576, 3.193, 5.785], [0.073, 5.366, 1.574], [3.515, 1.126, 10.516], [0.867, 9.986, 4.741], [5.095, 5.414, 10.386], [4.564, 3.926, 6.684], [7.424, 8.367, 4.946], [8.951, 1.744, 8.705], [5.944, 2.822, 9.116], [0.537, 2.53, 0.374], [0.715, 8.281, 0.37], [7.923, 6.533, 2.599], [2.724, 9.14, 8.798]], "Sr": [[1.632, 1.657, 7.048], [3.87, 9.305, 5.69]]}}, "run_times": ["a learned potential's quench at 7 K/ps in LAMMPS, 4 melts to a run, 4 runs (400 atoms): 4,424 to 4,548 s each on 4 vCPUs (AMD EPYC).", "a learned potential's quench of 6 small cells in LAMMPS (79 atoms): 205 s on 4 vCPUs (AMD EPYC).", "r²SCAN relaxation, 6 runs (79 to 80 atoms): 18 to 76 s each on 16 vCPUs (AMD EPYC, Intel Xeon).", "r²SCAN single point, 6 runs (79 to 80 atoms): 7 to 29 s each on 16 vCPUs (AMD EPYC, Intel Xeon).", "HSE06 single point, 6 runs (79 to 80 atoms): 13 to 25 s each on 16 vCPUs (AMD EPYC, Intel Xeon)."]}